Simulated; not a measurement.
{"formula": "TlAg(SO4)2", "space_group": "C2/m", "property": "Bader charges", "method": {"name": "r²SCAN, with Bader's analysis of the density", "program": "our DFT code", "known_error": "In our tests on over 100 crystals, our DFT code's and VASP's mean charges of an element differed by 0.01 e in the median, and by about 0.3 e at most, in perchlorates, where our DFT code's match a calculation with all the electrons."}, "notes": ["A Bader charge is not an oxidation state: in a salt it's usually smaller, and in an alloy it also counts how the atoms share the space.", "Our own script averages the atoms' charges, and gives any maximum of the density on a bond between two like atoms of a non-metal or metalloid to those atoms.", "The values leave out spin–orbit coupling.", "The remaining notes are on the crystal's structure and ground state.", "r²SCAN puts Cu's and Ag's filled d levels too high, so such a compound's gap is typically 0.8 to 1.5 eV too narrow, and can close."], "values": {"mean_charges_e": {"Tl": 1.85, "Ag": 0.83, "S": 4.05, "O": -1.35}, "mean_basin_volumes_Å3": {"Tl": 15.2, "Ag": 19.9, "S": 3.7, "O": 15.2}}, "structure": {"cell": {"a": 8.267, "b": 5.402, "c": 7.503, "beta": 90.57}, "sites": [["Tl", "2a", 0, 0, 0], ["Ag", "2c", 0, 0, 0.5], ["S", "4i", 0.3627, 0, 0.2278], ["O", "4i", 0.266, 0, 0.0596], ["O", "4i", 0.2699, 0, 0.3895], ["O", "8j", 0.0295, 0.2754, 0.7762]], "relaxed_in": "r²SCAN", "starting_structure": "a guess, made by putting other elements into another crystal's structure, and relaxing or resizing it with learned potentials"}, "ground_state": {"method": "r²SCAN", "program": "our DFT code", "energy_above_hull_meV_per_atom": 0, "magnetic_order": "none"}, "run_times": {"this_property": ["Our DFT code, r²SCAN single point with Bader charges (12 atoms, 240 k-points): 41 s on 4 vCPUs (Intel Xeon)."]}}